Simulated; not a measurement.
{"material": "amorphous Ge₃₂Sb₈Te₆₀", "family": "chalcogenide glasses", "design": {"Ge": 32, "As": 0, "Sb": 8, "Si": 0, "Ga": 0, "chalcogens": {"Te": 100}}, "nominal_atomic_percent": {"Ge": 32, "Sb": 8, "Te": 60.0}, "method": "One small cell of this glass, which a learned potential quenched from the melt. r²SCAN-D3 in the DFT code relaxed the atoms without spin, in a cell whose volume the potential had set, and HSE06 was run on the result. A gap lies between a cell's highest filled and lowest empty levels at Γ. The gap without tail states leaves about four orbitals per hundred atoms out of each band. The formation energy is from the elements' crystals, with no correction. The quench is many orders of magnitude faster than any real melt's, and the glass has no hydrogen or pores, so a deposited film may be denser or lighter. This composition may crystallise or unmix when it is really melted. In tests r²SCAN-D3 lowered the potential's resting cells by 20 to 75 meV/atom, so the potential's structures are approximate.", "check_against_measurements": "None of these values has been checked against measurements.", "atoms_in_the_cell": {"Ge": 25, "Sb": 6, "Te": 47}, "shows_crystalline_order": false, "formation_energy_ev_per_atom": 0.052, "r2scan_gap_ev": 0.411, "r2scan_gap_without_tail_states_ev": 0.865, "hse06_gap_ev": 0.562, "hse06_gap_without_tail_states_ev": 1.123, "relaxation": {"converged": true, "steps": 18, "energy_change_ev": -2.358, "largest_force_left_ev_per_angstrom": 0.036}, "structure_from_the_learned_potential": {"cubic_cell_side_angstrom": 13.657, "positions_angstrom": {"Ge": [[13.135, 4.678, 3.909], [4.562, 9.74, 7.541], [8.965, 5.671, 9.314], [8.331, 9.178, 9.342], [0.623, 12.407, 0.922], [2.596, 9.367, 2.258], [8.778, 6.69, 13.181], [4.647, 12.95, 10.851], [6.006, 13.608, 8.747], [0.36, 10.471, 9.999], [1.862, 6.014, 13.448], [2.178, 7.45, 9.537], [2.149, 12.101, 10.837], [13.086, 13.257, 7.751], [6.196, 2.394, 9.266], [4.361, 12.946, 1.013], [2.732, 11.381, 6.953], [6.946, 12.857, 4.073], [1.994, 3.761, 10.371], [11.849, 12.88, 11.94], [10.295, 2.91, 3.603], [10.068, 7.224, 5.868], [2.498, 5.685, 3.22], [6.409, 9.619, 12.185], [9.765, 1.34, 9.459]], "Sb": [[12.498, 6.094, 10.924], [4.607, 2.366, 3.866], [5.854, 5.479, 7.026], [2.478, 12.688, 4.487], [11.511, 12.895, 4.012], [9.748, 12.843, 1.465]], "Te": [[6.436, 1.045, 2.076], [7.058, 10.127, 6.658], [0.117, 4.121, 12.563], [7.563, 7.738, 5.232], [3.941, 1.65, 12.091], [0.445, 5.378, 8.675], [11.55, 11.354, 9.848], [13.623, 0.773, 5.317], [4.272, 7.491, 3.831], [10.003, 1.049, 12.099], [3.399, 4.22, 1.289], [0.776, 9.705, 7.52], [0.241, 6.809, 2.425], [0.58, 0.353, 12.077], [9.906, 6.304, 1.839], [9.138, 9.101, 12.174], [6.409, 2.882, 11.832], [8.507, 12.818, 8.602], [9.409, 0.89, 5.035], [3.589, 5.791, 11.236], [12.191, 1.932, 8.706], [2.197, 0.783, 2.01], [10.957, 4.695, 5.563], [4.223, 9.777, 10.158], [5.584, 8.55, 0.855], [10.808, 10.955, 5.969], [11.705, 11.128, 0.284], [3.587, 7.317, 6.807], [6.528, 4.344, 4.419], [0.588, 10.846, 3.433], [8.297, 10.838, 2.631], [8.362, 3.328, 8.001], [6.702, 6.988, 9.699], [5.224, 0.365, 6.06], [1.744, 4.175, 5.208], [10.586, 7.755, 8.438], [9.618, 4.682, 11.676], [2.178, 13.537, 8.429], [6.265, 6.061, 13.626], [4.617, 11.169, 3.132], [0.439, 8.408, 11.695], [12.542, 2.671, 2.291], [8.659, 3.783, 1.772], [6.51, 12.24, 12.651], [4.097, 3.434, 8.079], [11.533, 8.794, 4.414], [2.52, 10.83, 13.491]]}}, "structure_relaxed_by_dft": {"cubic_cell_side_angstrom": 13.657, "positions_angstrom": {"Ge": [[13.131, 4.505, 4.49], [4.586, 9.621, 7.719], [9.421, 5.372, 9.366], [8.096, 9.097, 9.135], [0.825, 12.625, 0.644], [2.943, 9.437, 1.938], [8.64, 6.627, 13.239], [4.509, 12.449, 11.102], [5.844, 13.424, 8.875], [0.206, 10.58, 9.967], [2.087, 6.305, 13.347], [2.363, 7.504, 9.654], [1.881, 12.378, 10.526], [13.122, 13.235, 7.6], [6.09, 2.179, 9.524], [4.556, 13.058, 0.94], [2.694, 11.174, 6.755], [7.315, 12.936, 4.023], [1.538, 3.896, 10.288], [11.732, 12.913, 11.807], [10.09, 3.028, 3.635], [10.027, 7.28, 5.514], [2.448, 5.719, 3.293], [6.668, 9.787, 12.445], [9.769, 1.126, 9.368]], "Sb": [[12.405, 6.686, 10.879], [4.679, 2.185, 4.198], [5.919, 5.332, 7.22], [2.327, 12.693, 4.245], [11.569, 12.683, 4.118], [10.216, 13.12, 1.54]], "Te": [[6.671, 1.084, 2.103], [7.007, 9.854, 6.573], [13.621, 4.734, 12.555], [7.585, 7.839, 4.646], [3.884, 1.39, 12.278], [0.288, 5.826, 8.642], [11.358, 11.382, 9.767], [13.556, 0.741, 5.157], [4.073, 7.664, 3.805], [9.881, 1.058, 12.02], [3.206, 4.381, 1.204], [0.679, 9.649, 7.593], [0.016, 6.559, 2.688], [0.405, 0.548, 11.769], [9.683, 6.311, 2.001], [9.185, 9.005, 12.232], [6.341, 2.643, 12.075], [8.42, 12.662, 8.582], [9.449, 0.812, 5.089], [3.524, 5.561, 11.141], [12.071, 1.919, 8.45], [2.356, 0.842, 1.965], [10.187, 4.644, 5.806], [4.744, 9.477, 10.434], [5.789, 8.631, 1.06], [10.69, 10.658, 6.081], [11.79, 11.242, 0.162], [3.647, 7.126, 7.197], [6.181, 4.449, 4.465], [0.532, 10.83, 3.078], [8.62, 11.095, 2.431], [8.245, 3.014, 8.301], [7.117, 6.647, 9.752], [5.26, 0.086, 6.218], [2.145, 3.977, 5.188], [10.427, 8.215, 8.02], [9.64, 4.565, 11.98], [2.171, 13.555, 8.085], [6.095, 6.127, 13.581], [4.675, 11.188, 3.144], [0.401, 8.792, 11.896], [12.359, 2.892, 2.434], [8.391, 3.77, 1.787], [6.826, 12.366, 12.583], [4.142, 3.358, 8.234], [12.062, 8.621, 4.47], [2.876, 11.188, 13.164]]}}, "run_times": ["a learned potential's quench at 0.5 K/ps in LAMMPS, 4 melts to a run, 4 runs (400 atoms): 4,017 to 5,311 s each on 4 vCPUs (AMD EPYC, Intel Xeon).", "a learned potential's quench of 6 small cells in LAMMPS (78 atoms): 233 s on 4 vCPUs (AMD EPYC).", "r²SCAN-D3 relaxation, 6 runs (78 to 83 atoms): 191 to 669 s each on 16 vCPUs (AMD EPYC, Intel Xeon).", "r²SCAN-D3 single point, 6 runs (78 to 83 atoms): 9 to 35 s each on 16 vCPUs (AMD EPYC, Intel Xeon).", "HSE06 single point, 6 runs (78 to 83 atoms): 39 to 89 s each on 16 vCPUs (AMD EPYC, Intel Xeon)."]}